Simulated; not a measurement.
{"formula": "K2Be5As4", "space_group": "Cmcm", "property": "Bader charges", "method": {"name": "r²SCAN, with Bader's analysis of the density", "program": "our DFT code", "known_error": "In our tests on over 100 crystals, our DFT code's and VASP's mean charges of an element differed by 0.01 e in the median, and by about 0.3 e at most, in perchlorates, where our DFT code's match a calculation with all the electrons."}, "notes": ["A Bader charge is not an oxidation state: in a salt it's usually smaller, and in an alloy it also counts how the atoms share the space.", "Our own script averages the atoms' charges, and gives any maximum of the density on a bond between two like atoms of a non-metal or metalloid to those atoms.", "The remaining notes are on the crystal's structure and ground state.", "The gap in r²SCAN is typically 20 to 30% too narrow, by our tests."], "values": {"mean_charges_e": {"K": 0.75, "Be": 1.55, "As": -2.32}, "mean_basin_volumes_Å3": {"K": 17.5, "Be": 2.9, "As": 34.1}}, "structure": {"cell": {"a": 10.719, "b": 6.43, "c": 10.782}, "sites": [["K", "8e", 0.2229, 0, 0], ["Be", "4c", 0, 0.0056, 0.25], ["Be", "8f", 0, 0.3516, 0.6142], ["Be", "8g", 0.1354, 0.3952, 0.25], ["As", "8f", 0, 0.2793, 0.0975], ["As", "8g", 0.1578, 0.7623, 0.25]], "relaxed_in": "r²SCAN", "starting_structure": "a guess, made by putting other elements into another crystal's structure, and relaxing or resizing it with learned potentials"}, "ground_state": {"method": "r²SCAN", "program": "our DFT code", "energy_above_hull_meV_per_atom": 42, "magnetic_order": "none"}, "run_times": {"this_property": ["Our DFT code, r²SCAN single point with Bader charges (22 atoms, 108 k-points): 53 s on 4 vCPUs (Intel Xeon)."]}}